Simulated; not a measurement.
{"formula": "Ra2MgPaO6", "space_group": "Fm-3m", "property": "magnetic ordering temperature, exchange couplings and magnons", "method": {"name": "r²SCAN linear response, with a classical Monte Carlo", "program": "The DFT code and UppASD 6.0.2"}, "notes": ["These values belong to the calculated collinear order, which may well not be the real one, and another order would have others.", "The spins are turned slightly, with all the electrons free to relax, and the energy is mapped on E = −Σ J e·e over pairs of unit vectors, so a positive J favours parallel spins.", "The Curie–Weiss temperature is much rougher than an ordering temperature, and can have the wrong sign where couplings compete.", "A coupling's neighbours are the number of such pairs that an atom of its first site has, on average.", "The values leave out spin–orbit coupling.", "The remaining notes are on the crystal's structure and ground state.", "Nearly all the compounds of Ra from which the hull is built are copies of like elements' compounds, so a missing competing phase is likelier than usual.", "Few compounds of Pa have been made, so a missing competing phase is likelier than usual.", "Without a U, r²SCAN can turn an insulating oxide or halide with moments into a metal.", "r²SCAN can give a metal moments that are too large, or that the real one lacks, and can choose the wrong order."], "caution": "Some of these results are doubtful; see the notes after them.", "values": {"curie_temperature_K": 130, "mean_field_temperature_K": 176, "curie_weiss_temperature_K": 176, "model_keeps_the_order": true, "magnon_bandwidth_meV": 756, "spin_wave_stiffness_meV_Å2": 804, "exchange_stiffness_pJ_per_m": 2.1, "mean_spins_with_what_they_induce_μB": {"O": 0.17}, "chief_couplings": [{"pair": "O–O", "distance_Å": 3.01, "neighbours": 4, "J_meV": 2.8}, {"pair": "O–O", "distance_Å": 3.04, "neighbours": 4, "J_meV": 4.4}, {"pair": "O–O", "distance_Å": 4.26, "neighbours": 1, "J_meV": -0.7}, {"pair": "O–O", "distance_Å": 4.28, "neighbours": 4, "J_meV": 2.0}, {"pair": "O–O", "distance_Å": 4.3, "neighbours": 1, "J_meV": 9.6}, {"pair": "O–O", "distance_Å": 5.24, "neighbours": 16, "J_meV": -0.13}, {"pair": "O–O", "distance_Å": 6.77, "neighbours": 8, "J_meV": 0.29}, {"pair": "O–O", "distance_Å": 6.77, "neighbours": 8, "J_meV": -0.05}]}, "structure": {"cell": {"a": 8.563}, "sites": [["Ra", "8c", 0.25, 0.25, 0.25], ["Mg", "4a", 0, 0, 0], ["Pa", "4b", 0.5, 0.5, 0.5], ["O", "24e", 0.2488, 0, 0]], "relaxed_in": "r²SCAN", "starting_structure": "a guess, made by putting other elements into another crystal's structure, with its cell estimated from like compounds, by learned potentials and a fit to DFT's volumes"}, "ground_state": {"method": "r²SCAN", "program": "dft", "energy_above_hull_meV_per_atom": 35, "magnetic_order": "ferromagnetic"}, "notes_on_the_results": {"notes": ["No d or f shell in it has a moment of over 0.25 μB, so the model takes the atoms with the largest moments for its spins. Such moments needn't act as rigid spins, so its temperatures may be far off.", "An oxide or a halide without a gap is often a false metal, whose couplings can be far from the real crystal's.", "In this calculation it is a metal.", "All of one atom's couplings add up to: O +45.4 meV. The model fades them out between 12 and 24 Å, and each sum is of the faded ones, though the chief couplings are given whole.", "In the model this order is stable against every small turn, so no spiral, canting or other order lies lower.", "Moments this small change their size as they turn, which the model leaves out, so the temperatures may be wrong by a factor of two or more.", "The magnons are from linear spin-wave theory without anisotropy. The higher magnons would be broadened by the electrons' spin flips. The model holds these small moments at a fixed size, so its magnons may be far off.", "The response is on a k-mesh of 512 points, with a smearing of 0.1 eV.", "A metal's distant couplings converge slowly. In our test on 142 metals of up to 16 atoms, by the force theorem, a k-mesh 1.5 times as fine, with the couplings faded out by 36 Å, changed the mean-field temperature by a median 1%. It changed those stiffnesses and magnon speeds that we would give as values by a median 3%, and one in ten by over 14%, and it reversed the order's stability against small turns in 9 of the metals.", "The remaining notes are on the crystal's structure and ground state.", "The gap with spin–orbit coupling isn't given, since it didn't pass our checks."]}, "run_times": {"this_property": ["r²SCAN single point (10 atoms, 5×5×5 k-mesh, spin-polarised, light settings): 15 s on 4 vCPUs (Intel Xeon).", "r²SCAN single point with exchange couplings (10 atoms, 8×8×8 k-mesh, spin-polarised): 3.8 min on 4 vCPUs (Intel Xeon).", "UppASD, classical Heisenberg Monte Carlo temperature scan with the model's ground state and spin waves (6 spins and 6,534 couplings per cell, supercells of some thousands of spins): 4.8 min on 4 vCPUs (AMD EPYC).", "Together these used 35 vCPU-minutes."]}}